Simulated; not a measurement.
{"property": "local vibrational modes of a defect", "host": "wurtzite AlN", "formula": "AlN", "defect": "C on a site of Al", "symbol": "C_Al", "charge": "+1", "space_group_of_the_host": "P6_3mc", "series": ["Local modes of an atom on a site of Al in wurtzite AlN", "Local modes of C_Al in wurtzite AlN, by charge", "Local modes of C_Al(+1) across hosts"], "method": "Every value is calculated by DFT, and not measured, in the plane-wave PAW program VASP 6.6.1, and is in the meta-GGA r²SCAN unless it's under another method's name. The cell has 72 sites, on the lattice of r²SCAN in our DFT code, with one mean-value k-point, a cutoff of 500 eV and the PAW files Al, C_GW_new and N_GW_new. Its charge has a uniform background, and its forces no correction for that. Each run began with a rough one in PBEsol, from neutral atoms, whose mismatch in charge can set off a BRMIX warning there. The form and spin that it starts from were the lowest at this charge in HSE06, in a search of many sites, shapes and spins in our DFT code, in which this charge is stable for some Fermi levels. That leaves out states whose carrier spreads into the host's bands. Such a search misses a lower form in about 4% of cases. r²SCAN relaxed that start, and moved the light atom (C#1) by ±0.02 Å along three axes. The other force constants began as the perfect supercell's in r²SCAN, with guessed springs for new bonds. Those that a local mode needs were then calculated, by further moves along it, until at least 95% of it lay along calculated moves. That analysis is by our own code. To compare methods, the screened hybrid HSE06 and the GGAs PBEsol and RPBE were each set to relax the defect in that cell, and to move it there along the highest of those modes, up to three (only the highest of a degenerate set), allowing for a small change in their shape. All keep that one lattice. Each method's own would change its values. There is no dispersion term, spin–orbit coupling, temperature or zero-point expansion of the lattice.", "lab_check": "For modes of heavier atoms, r²SCAN passed a check against 45 measured lines in semiconductors, with none in an oxide. It found no mode for one. Its harmonic values of the rest were 2.0% off on average and 9% at worst, and its changes between defects in one host were 8% off, with the right sign in 269 of the 270 that were over 3%. HSE06 was about 2% off, and PBEsol and RPBE 3 to 4% too low. Over both H and heavier atoms, 45 isotope shifts were 4.6% off. Most of the measured lines were read in abstracts, reviews and tables, and no mode in a gap of the host's bands was among them.", "known_error": "In 95 defects in oxides, nitrides and other crystals with wide gaps, a cell of about twice this size changed local modes by 0.5% on average and 2.6% at most, but for one that relaxed otherwise. A 2×2×2 k-mesh changed those of about 120 defects by 0.2% on average and 3% at most. Harder PAW files at 950 eV changed 115 defects' modes by 0.5% on average and 7% at most. Moving every atom changed three defects' by at most 0.2%. A mode near a band's edge can count as local in one cell and not in another, and one can be missed if it's weakly localised, above all in a gap, or if it lies mostly on a displaced neighbour. Under 1,000 cm⁻¹ HSE06's values, which come from its forces, are now and then rough. ", "definitions": "A local mode here lies outside the perfect crystal's phonon bands (over 1% above their top, or in a gap and 2.5% clear of them), and has at least 30% of its kinetic energy on the light atoms and their neighbours. The defect's other atoms may have modes of their own, which are given apart, and only where they were calculated and lie over 2% above the bands. The point group is that of the atoms within about 3 Å of the defect, to 0.05 Å. Modes that it makes degenerate are given as one, at their mean, since the cell's shape and its k-points can split them, and can lower the point group too. Wavenumbers are harmonic unless they're called anharmonic, and are for each element's commonest isotope. Whether a mode shows in infrared absorption or Raman scattering isn't calculated. A light atom's force constants and own wavenumbers are with every other atom held, along its three principal axes, and aren't lines of a spectrum. Its quartiles are those of the wavenumbers among which its kinetic energy along that axis is shared once all atoms move. Inside the host's bands these are rough, since they rest mostly on the perfect crystal's force constants, and are no sharp lines. A small v is a vacancy.", "notes": ["HSE06 has no value for a mode that may mix strongly with others in that method, or that it found unstable.", "PBEsol has no value for a mode that may mix strongly with others in that method, or that it found unstable."], "structure_in_r²SCAN": {"shape": "One C lies on a 4-fold site of Al, with 4 N at 1.57 to 1.58 Å.", "point_group": "C3v", "atoms_Å": {"C#1": "0.000 0.000 0.000", "N#2": "0.000 0.000 1.571", "N#3": "-1.295 -0.748 -0.521", "N#4": "1.294 -0.751 -0.520", "N#5": "0.002 1.495 -0.521"}, "largest_force_left_eV/Å": 0.005}, "electrons_in_r²SCAN": {"net_spin_μB": 0, "least_gap_within_one_spin_at_the_k_point_eV": 5.36, "energies_of_other_net_spins_above_it_unrelaxed_eV": {"2 μB": 5.33}}, "top_of_the_host's_phonon_bands_in_r²SCAN": "898 cm⁻¹, from the force constants of a perfect cell of 160 sites. Those lack the long-range field of the longest longitudinal optical waves, which may lie higher, or in a gap. Without that field a gap among the optical bands can also close, and a mode in it then isn't listed.", "local_modes": [{"r²SCAN_wavenumber_cm⁻¹": 601, "degeneracy": 1, "lies": "in the gap between the host's phonon bands, from 577 to 623 cm⁻¹", "motion": "It's mostly a motion of other atoms, with under a tenth of its kinetic energy on C#1.", "shares_of_its_kinetic_energy": {"N#2": 0.2, "C#1": 0.09, "N#5": 0.07, "N#4": 0.07, "N#3": 0.07}, "moves_for_a_longest_of_1": {"C#1": "0.03 0.05 -0.74", "N#2": "0.02 -0.02 1.00", "N#3": "0.46 0.23 -0.26", "N#4": "-0.45 0.36 -0.18", "N#5": "0.02 -0.60 -0.12"}, "changes_of_bonds_with_those_moves": {"C#1–N#2": 1.74, "C#1–N#3": -0.59, "C#1–N#5": -0.81, "C#1–N#4": -0.72}, "isotopes_in_r²SCAN": [{"change": "¹³C in place of ¹²C at C#1", "wavenumber_cm⁻¹": 599, "shift_cm⁻¹": -2.3}, {"change": "¹⁵N in place of ¹⁴N at N#2", "wavenumber_cm⁻¹": 597, "shift_cm⁻¹": -4.1}], "by_method_cm⁻¹": {"r²SCAN": 601, "RPBE": 610}, "methods'_range_as_%_of_their_mean": 1.5}], "light_atoms_in_r²SCAN": [{"atom": "C#1", "neighbours_Å": {"N#2": 1.571, "N#3": 1.583, "N#5": 1.583, "N#4": 1.584}, "principal_axes": [{"axis": "0.01 0.01 1.00", "force_constant_eV/Å²": 23.3, "own_wavenumber_cm⁻¹": 726, "quartiles_cm⁻¹": [560, 780, 880]}, {"axis": "0.99 -0.14 -0.01", "force_constant_eV/Å²": 21.8, "own_wavenumber_cm⁻¹": 703, "quartiles_cm⁻¹": [530, 720, 870]}, {"axis": "0.14 0.99 -0.01", "force_constant_eV/Å²": 21.8, "own_wavenumber_cm⁻¹": 702, "quartiles_cm⁻¹": [530, 730, 880]}]}], "bonds_by_method_Å": {"mean from C#1 to N#2, N#3, N#5 and N#4": {"r²SCAN": 1.581, "HSE06": 1.567, "PBEsol": 1.565, "RPBE": 1.574}}, "host_crystal": {"primitive_cell_Å": ["3.1071 0.0000 0.0000", "-1.5536 2.6908 0.0000", "0.0000 0.0000 4.9789"], "supercell_matrices": {"72 sites": [[-3, -1, -1], [3, 1, -1], [0, -3, 1]]}}, "run_times": ["r²SCAN relaxation, force constants and local modes, in VASP, in the small cell (72 atoms): 2,082 s on 16 vCPUs (AMD EPYC).", "HSE06 relaxation and displacements, in VASP, in the small cell (72 atoms): 451 s on 16 vCPUs (AMD EPYC).", "PBEsol relaxation and displacements, in VASP, in the small cell (72 atoms): 98 s on 16 vCPUs (AMD EPYC).", "RPBE relaxation and displacements, in VASP, in the small cell (72 atoms): 125 s on 16 vCPUs (AMD EPYC).", "r²SCAN single point at another spin, in VASP, in the small cell (72 atoms): 94 s on 16 vCPUs (Intel Xeon)."]}